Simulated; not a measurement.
{"material": "F-43m ZnS(110) on R-3c LaAlO₃(10-14)", "family": "junctions of semiconductors and insulators", "design": {"substrate": "LaAlO3", "film": "ZnS", "fit": 1}, "method": "One abrupt interface between two stoichiometric slabs in vacuum, at 0 K, with the film strained to the substrate. Indices are on the axes of each space group's standard setting. Each crystal was relaxed beforehand in r²SCAN+rVV10 in VASP. The learned potential PET-MAD ranked its faces and endings, and with D3 chose the arrangement, and but for magnetic metals and some other magnets set the film's thinning and inner displacements and each slab's far face, which DFT holds as they are. r²SCAN+rVV10 in our DFT code (PAW, 480 eV, dipole correction) relaxed up to 6 Å on each side of the interface, and the same atoms of each slab alone, for up to three pairs of endings. The values are those of the pair with the highest work of separation less the cost of its two cuts, which is the potential's less what the bare slabs gain in DFT. Band edges are those of the unstrained bulk crystals in HSE06, plus any spin–orbit shift from r²SCAN in VASP, lined up by the atoms' potentials in each slab's middle, and followed to the interface along any field there.", "check_against_measurements": {"summary": "The valence offsets were compared with published measurements on 103 pairs, whatever face was measured, and the conduction offsets on 40, many of them derived from measured gaps. They were 0.91 and 0.93 eV off (root mean square). Half of the valence offsets were within 0.38 eV, but 19 missed by over 1 eV, and the worst by 3.9 eV. Sorted afterwards, those with a face that is said to be made neutral by a partly filled plane, or with a warning of a field, did no better than predicting no change, and those with a gap of over 6 eV were about 1.2 eV off. The work and the dipole are unchecked. About a fifth of the library was added after this comparison: most of its magnets, ordered alloys and semimetals, every crystal of over 24 atoms, and those with Pr, Nd or a noble gas.", "properties": {"valence offset": {"bar": "missed, with a mean error in a change of 0.92 eV, against a bar of 0.35 and 1.76 for predicting no change", "least_change_taken_as_resolved": "0.95 eV"}, "conduction offset": {"bar": "missed, with a mean error in a change of 0.70 eV, against a bar of 0.35 and 1.42 for predicting no change", "least_change_taken_as_resolved": "0.95 eV"}}}, "known_limit": "Our DFT code often warns that a k-mesh, which is shifted off Γ, lacks the crystal's symmetry. For 107 bulk crystals with that warning, the HSE06 gaps were within 0.1 eV of VASP's. Its effect on the slabs is untested.", "warnings": ["Nothing tests how far the two crystals would react in time, or whether this interface could be grown. Other faces, endings or oxygen contents can give very different values."], "caution": "Some of these results are doubtful; see the notes after them.", "substrate": {"formula": "LaAlO3", "space_group": "R-3c", "lattice_lengths_A": [5.35, 5.35, 13.066], "face": "(10-14)", "cells_in_the_ending": 1, "outer_planes_before_relaxing": "O₂, La₂Al₂O₂ at 1.4 Å, O₄ at 2.7 Å (the cut goes through a plane of O₄, and leaves it partly filled, with O₂)", "on_the_relaxed_bare_face": "each element's outermost atom lies at a depth of 0.0 Å for O, 0.9 Å for La and 1.1 Å for Al", "hse06_gap_eV": 5.24, "r2scan_rvv10_gap_without_spin_orbit_coupling_eV": 4.34, "spin_orbit_coupling_included": true, "bare_ionisation_energy_eV": 7.46, "bare_electron_affinity_eV": 2.22}, "film": {"formula": "ZnS", "space_group": "F-43m", "lattice_lengths_A": [5.37, 5.37, 5.37], "face": "(110)", "cells_in_the_ending": 1, "outer_planes_before_relaxing": "ZnS, ZnS at 1.9 Å", "on_the_relaxed_bare_face": "each element's outermost atom lies at a depth of 0.0 Å for S and 0.6 Å for Zn", "note": "The lattice lengths are the unstrained crystal's, and the bare levels the strained film's.", "hse06_gap_eV": 3.4, "r2scan_rvv10_gap_without_spin_orbit_coupling_eV": 2.7, "spin_orbit_coupling_included": true, "bare_ionisation_energy_eV": 6.78, "bare_electron_affinity_eV": 3.37}, "fit": "2 cells of ZnS(110) on 1 of LaAlO₃(10-14), with [001] along [1-210], in 40.4 Å² and 110 atoms; the film is strained by −0.4% and −0.5% in the plane and +0.4% along its normal", "values": {"valence_offset_eV": 1.94, "conduction_offset_eV": 0.1, "work_of_separation_J_per_m2": 1.37, "shortest_distance_across_A": 1.99, "interface_dipole_eV": 1.26, "alignment": "between types I and II, as the two conduction edges are nearly level"}, "standard_errors": {}, "definitions": {"valence_offset_eV": "The film's valence edge less the substrate's.", "conduction_offset_eV": "The film's conduction edge less the substrate's.", "work_of_separation_J_per_m2": "The energy to part the interface into two relaxed slabs, with the film still strained.", "shortest_distance_across_A": "The shortest distance between an atom of the substrate and one of the film.", "interface_dipole_eV": "How far joining raises the film's levels against the substrate's, from where a common vacuum level puts them."}, "search": ["the learned potential PET-MAD, with D3's dispersion, relaxed 32 placings of 3 pairs of endings, and has a work of separation of 1.42 J/m² for this one", "LaAlO₃ ends, before relaxing and in one cell of its face, in O₂, La₂Al₂O₂ at 1.4 Å, O₄ at 2.7 Å (the cut goes through a plane of O₄, and leaves it partly filled, with O₂)", "ZnS ends, before relaxing and in one cell of its face, in ZnS, ZnS at 1.9 Å"], "other_endings": ["in the same DFT with LaAlO₃ ending in O₂, La₂Al₂O₂ at 1.3 Å, O₄ at 2.6 Å (the cut goes through a plane of O₄, and leaves it partly filled, with O₂), which ranks 0.52 J/m² behind: valence offset +2.19 eV, conduction offset +0.35 eV, dipole +1.42 eV and work of separation 0.69 J/m², with a bare ionisation energy of 7.55 eV for LaAlO₃ and Zn–O nearest across (its joined cell's furthest atom, of Zn, moved 0.62 Å)", "in the same DFT with LaAlO₃ ending in another arrangement of the same planes, which ranks 0.64 J/m² behind: valence offset +2.28 eV, conduction offset +0.44 eV, dipole +1.39 eV and work of separation 0.68 J/m², with a bare ionisation energy of 7.66 eV for LaAlO₃ and Zn–O nearest across (its joined cell's furthest atom, of Zn, moved 0.62 Å)"], "bonding": "shortest distance across 1.99 Å (Zn–O, the film's atom first); contacts within 1.17 times their covalent radii and 0.7 Å of both atoms' shortest: Zn–O 4.9 per nm² at 1.99–2.00 Å, S–La 4.9 per nm² at 3.00–3.04 Å", "structure": {"cell_A": [[5.35, 0.0, 0.0], [0.0, 7.558, 0.0], [0.0, 0.0, 50.4]], "symbols": "O O La La Al Al O O O O O O La La Al Al O O O O O O La La Al Al O O O O O O La La Al Al O O O O O O La La Al Al O O O O O O La La Al Al O O O O O O La La Al Al O O O O Zn S Zn S Zn S Zn S Zn S Zn S Zn S Zn S Zn S Zn S Zn S Zn S Zn S Zn S Zn S Zn S Zn S Zn S Zn S Zn S", "substrate_atoms": 70, "positions_from_the_learned_potential_A": [[4.33, 3.74, 6.66], [4.32, 7.54, 6.71], [5.27, 5.64, 7.63], [5.29, 1.87, 7.66], [2.84, 3.74, 7.75], [2.82, 7.55, 7.78], [2.6, 5.64, 7.63], [2.48, 1.87, 7.57], [1.25, 7.49, 8.85], [3.93, 3.67, 9.18], [1.31, 3.79, 8.93], [3.87, 0.05, 9.25], [2.65, 1.88, 10.41], [2.65, 5.63, 10.37], [0.01, 7.54, 10.37], [5.34, 3.75, 10.37], [0.13, 1.86, 10.39], [5.26, 5.65, 10.35], [4.01, 3.67, 11.72], [1.43, 7.44, 11.61], [4.12, 0.06, 11.83], [1.33, 3.85, 11.71], [5.35, 5.65, 13.04], [5.35, 1.87, 13.04], [2.67, 3.76, 13.04], [2.67, 7.54, 13.04], [2.83, 5.65, 13.04], [2.52, 1.87, 13.04], [1.26, 7.43, 14.3], [4.09, 3.65, 14.3], [1.41, 3.87, 14.45], [3.94, 0.09, 14.45], [2.67, 1.88, 15.71], [2.67, 5.65, 15.71], [5.35, 7.54, 15.71], [5.35, 3.76, 15.71], [0.15, 1.88, 15.71], [5.2, 5.65, 15.71], [3.94, 3.66, 16.97], [1.41, 7.44, 16.97], [4.09, 0.1, 17.12], [1.26, 3.87, 17.12], [5.35, 5.66, 18.38], [5.35, 1.88, 18.38], [2.67, 3.77, 18.38], [2.67, 7.55, 18.38], [2.83, 5.66, 18.38], [2.52, 1.88, 18.38], [1.34, 7.47, 19.74], [4.12, 3.67, 19.6], [1.44, 3.86, 19.85], [4.01, 0.09, 19.71], [2.67, 1.87, 20.98], [2.67, 5.69, 21.03], [5.34, 7.55, 21.07], [5.34, 3.78, 21.07], [0.14, 1.89, 21.07], [5.24, 5.66, 21.03], [3.85, 3.69, 22.17], [1.17, 7.46, 22.59], [3.93, 0.08, 22.25], [1.09, 3.87, 22.69], [5.18, 5.68, 23.91], [5.24, 1.89, 23.82], [2.71, 3.76, 23.55], [2.72, 0.01, 23.57], [2.73, 5.67, 23.56], [2.48, 1.89, 23.55], [3.99, 3.73, 24.85], [3.98, 0.05, 24.89], [5.19, 1.9, 43.17], [4.13, 3.79, 43.74], [2.9, 0.01, 41.79], [1.55, 1.9, 41.68], [0.21, 1.9, 39.77], [4.21, 0.01, 39.82], [2.9, 3.78, 37.9], [1.55, 1.89, 37.89], [0.22, 1.89, 35.99], [4.22, 3.78, 35.99], [2.9, 0.0, 34.08], [1.55, 1.89, 34.08], [0.22, 1.89, 32.18], [4.22, 0.0, 32.18], [2.89, 7.56, 30.27], [1.55, 1.89, 30.28], [0.23, 1.89, 28.36], [4.23, 0.0, 28.4], [2.88, 0.03, 26.55], [1.46, 1.89, 26.43], [5.19, 5.68, 43.17], [4.13, 0.01, 43.74], [2.9, 3.79, 41.79], [1.55, 5.68, 41.68], [0.21, 5.68, 39.77], [4.21, 3.79, 39.82], [2.9, 0.0, 37.9], [1.55, 5.67, 37.89], [0.22, 5.67, 35.99], [4.22, 0.0, 35.99], [2.9, 3.78, 34.08], [1.55, 5.67, 34.08], [0.22, 5.67, 32.18], [4.22, 3.78, 32.18], [2.89, 3.79, 30.27], [1.54, 5.67, 30.27], [0.24, 5.67, 28.33], [4.23, 3.79, 28.39], [2.89, 3.75, 26.53], [1.51, 5.67, 26.4]], "relaxed_positions_A": [[4.33, 3.74, 6.66], [4.32, 7.54, 6.71], [5.27, 5.64, 7.63], [5.29, 1.87, 7.66], [2.84, 3.74, 7.75], [2.82, 7.55, 7.78], [2.6, 5.64, 7.63], [2.48, 1.87, 7.57], [1.25, 7.49, 8.85], [3.93, 3.67, 9.18], [1.31, 3.79, 8.93], [3.87, 0.05, 9.25], [2.65, 1.88, 10.41], [2.65, 5.63, 10.37], [0.01, 7.54, 10.37], [5.34, 3.75, 10.37], [0.13, 1.86, 10.39], [5.26, 5.65, 10.35], [4.01, 3.67, 11.72], [1.43, 7.44, 11.61], [4.12, 0.06, 11.83], [1.33, 3.85, 11.71], [5.35, 5.65, 13.04], [5.35, 1.87, 13.04], [2.67, 3.76, 13.04], [2.67, 7.54, 13.04], [2.83, 5.65, 13.04], [2.52, 1.87, 13.04], [1.26, 7.43, 14.3], [4.09, 3.65, 14.3], [1.41, 3.87, 14.45], [3.94, 0.09, 14.45], [2.67, 1.88, 15.71], [2.67, 5.65, 15.71], [5.35, 7.54, 15.71], [5.35, 3.76, 15.71], [0.15, 1.88, 15.71], [5.2, 5.65, 15.71], [3.94, 3.66, 16.97], [1.41, 7.44, 16.97], [4.09, 0.1, 17.12], [1.26, 3.87, 17.12], [5.35, 5.66, 18.38], [5.35, 1.88, 18.38], [2.67, 3.77, 18.38], [2.67, 7.55, 18.38], [2.83, 5.66, 18.38], [2.52, 1.88, 18.38], [1.34, 7.46, 19.74], [4.12, 3.67, 19.6], [1.44, 3.87, 19.85], [4.01, 0.1, 19.71], [2.66, 1.88, 21.0], [2.66, 5.68, 21.05], [5.33, 7.55, 21.08], [5.34, 3.78, 21.08], [0.15, 1.89, 21.07], [5.23, 5.66, 21.03], [3.85, 3.69, 22.18], [1.17, 7.45, 22.6], [3.93, 0.09, 22.26], [1.1, 3.88, 22.69], [5.19, 5.68, 23.93], [5.24, 1.89, 23.83], [2.72, 3.76, 23.56], [2.73, 0.01, 23.58], [2.74, 5.67, 23.56], [2.48, 1.89, 23.56], [4.0, 3.73, 24.86], [3.99, 0.05, 24.9], [5.2, 1.91, 43.18], [4.14, 3.79, 43.75], [2.91, 0.01, 41.81], [1.56, 1.9, 41.7], [0.21, 1.9, 39.79], [4.21, 0.01, 39.84], [2.9, 3.78, 37.91], [1.55, 1.89, 37.91], [0.23, 1.89, 36.01], [4.23, 3.78, 36.0], [2.9, 0.0, 34.1], [1.55, 1.89, 34.1], [0.23, 1.89, 32.19], [4.23, 0.0, 32.19], [2.89, 7.56, 30.3], [1.55, 1.89, 30.29], [0.24, 1.89, 28.37], [4.24, -0.0, 28.41], [2.9, 0.03, 26.56], [1.48, 1.89, 26.43], [5.2, 5.68, 43.18], [4.14, 0.02, 43.75], [2.91, 3.79, 41.81], [1.56, 5.68, 41.7], [0.21, 5.68, 39.79], [4.21, 3.79, 39.84], [2.9, 0.0, 37.91], [1.55, 5.67, 37.91], [0.23, 5.67, 36.01], [4.23, 0.0, 36.0], [2.9, 3.78, 34.1], [1.55, 5.67, 34.1], [0.23, 5.67, 32.19], [4.23, 3.78, 32.19], [2.89, 3.78, 30.29], [1.55, 5.67, 30.28], [0.25, 5.67, 28.35], [4.24, 3.78, 28.4], [2.91, 3.75, 26.54], [1.52, 5.67, 26.41]], "largest_force_eV_per_A": 0.07}, "notes_on_the_results": {"warnings": ["LaAlO₃'s bare levels, and so the dipole, are those of its partly filled plane, and may be far from a real surface's. So may the line-up, where the crystals hardly bond."]}, "run_times": ["structure search with the learned potential PET-MAD and D3 (110 atoms): 224 s on 16 vCPUs (AMD EPYC).", "r²SCAN+rVV10 potentials and edges of a bulk crystal in our DFT code, 2 runs (2 to 10 atoms): 4 to 9 s each on 16 vCPUs (AMD EPYC, Intel Xeon).", "HSE06 band edges of a bulk crystal in our DFT code, 2 runs (2 to 10 atoms): 6 to 9 s each on 16 vCPUs (AMD EPYC, Intel Xeon).", "r²SCAN+rVV10 relaxation of a slab in our DFT code, 7 runs (40 to 110 atoms): 20 to 232 s each on 16 vCPUs (AMD EPYC, Intel Xeon).", "r²SCAN+rVV10 single point of a slab in our DFT code, 7 runs (40 to 110 atoms): 15 to 156 s each on 16 vCPUs (AMD EPYC, Intel Xeon)."]}